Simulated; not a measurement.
{"series": "Thermal ALD from [RuCl2(CO)3]2 and SiH4", "what_changes": "the film or its face", "about": "These values are gathered from the members' own records, and the series may have further members that aren't given here. A pair of members is compared in the methods that have both. The methods disagree on it if two put it in opposite orders, each by more than any stated margin, and it's otherwise too close to tell if one is within that margin. Signs are counted likewise. A percentage is null where the mean size is within the margin. Agreement between methods doesn't show that they're right.", "quantities": [{"quantity": "the lowest temperature at which the precursor by itself goes on depositing its metal, or a carbide, nitride, oxide or phosphide of it, in K", "methods_and_checks": ["Our own mean-field simulations of thermal ALD on one face of the film, every 25 °C from 50 to 650 °C, with rate constants from plane-wave DFT: rev-vdW-DF2's structures and vibrations, and each functional's single points. Doses are 10 Pa of the precursor for 2 s and 100 Pa of each co-reactant for 10 s. optB88-vdW is close kin to rev-vdW-DF2, and RPBE has no dispersion, which can give a molecule a false barrier to landing. The model has only the film's own surface and buries free carbon only where a quantity says so, so it can miss the decomposition that ends a real window. It assumes that by-products never return, so that an uphill cycle can run, that a dose of Si or B limits itself, and that just one layer of a compound film can react in a cycle, and mixes freely. It also assumes that H and a co-reactant's own species don't crowd the precursor's, though in DFT's layers they do. Many windows rest on that, so a note gives rev-vdW-DF2's value with shared crowding where it differs. Each cycle has its own list of steps, whose choice can change a carbon-bearing precursor's growth hundreds of times, and decide whether there is any. A full layer can jam, since a step's products need their whole size in it, which can give a false lack of growth. Growth can be very sensitive to those sizes: making one residue 7% smaller cut one cycle's a hundredfold, and giving fragments that differ only in H their own sizes, in place of one, moved some onsets by over 200 K, in several functionals alike. Growth counts as the film's where it's near its composition, the precursor doesn't go on depositing with its residues, and no one foreign solid stays favoured, with over one atom a nm² of its foreign elements on the face, through all the doses (in unlimited growth, the precursor's) of the last cycle, or of most of the last ones where they swing. One usually is after some dose, so a real film may be impure. Growth doesn't count as self-limited where a longer dose of the precursor, or of a co-reactant with Al or Zn, was found to raise the deposit steeply, to several layers. All four functionals put every checked deposition from a halide, a carbonyl or RuO4 too far uphill, by about half of its enthalpy's mean size, so a lack of growth, or etching, may be false even where they agree. This model missed our pass mark against published processes (70% of each outcome right, and temperatures within 50 K, better than guessing their median and 75% in order). So did an earlier version, whose cases guided its changes. It ran at its own doses, on flat faces, and is fitted to no case, but wasn't built blind to any. Growth counted, self-limited or not, at any temperature that the paper tried, unless one foreign solid stayed favoured. The figures are rev-vdW-DF2's. Its new cases are too few for a pass. Of 6 processes that grew the metal, it grew it in 3, but all of those are just old cases with one more dose. In 6 that grew an oxide or a nitride, it grew no metal, but nothing else either. For 7 precursors, its temperatures of decomposition were a mean 219 K from the published ones (42% of the absolute temperature; +162 K with its sign), or 120 K (23%; +40 K) if their carbon can become graphite, against 85 K for guessing their median. Many of the published ones are only upper bounds, and one is disputed. On the old cases, which are no test of the changes, it grew the metal in 19 of the 24 that did (RPBE in 4, and rev-vdW-DF2 in 2 if every adsorbate crowds every other), and wrongly in 3 of the 11 that didn't. It was off by 78 K (16%; +58 K) in 18 lowest reported temperatures of growth, against 47 K for guessing, and by 267 K (50%; +255 K) in 8 of decomposition, or 126 K (24%; +37 K) with graphite, against 86 K. Temperatures outside 50 to 650 °C count as those ends, and without graphite 9 of the 15 precursors didn't decompose below 650 °C. Most of the processes that grew the metal burn the ligands of Ru, Rh or Ir, and none confirms the model's growth from a chloride, or of a silicide or an aluminide. The model also missed our pass mark on published processes for Co, Cu, Ni, Pt, W and four nitrides, with no silicide or aluminide among them. They were listed beforehand, but the model was then changed after runs on closely related cycles, and a few weren't calculated. In rev-vdW-DF2 it grew the metal in 13 of 15 that did (7 if every adsorbate crowds every other, and 4 in RPBE), though two of those were only a Cu precursor's own decomposition. The count stayed at 13 until more of nitrogen's steps were added, which made it 14, but that came after these results had been seen, so the gain is no test. It grew the metal in just 2 of 12 more that had been set aside as poorer tests. It grew a conducting nitride in 2 of 10 that did, and only from 450 °C. Of 28 that gave an oxide, another nitride or nothing, it wrongly grew the conductor in 11 (4 with that crowding), and nothing in 14. With O₂ or O₃ as the only co-reactant, all 12 processes of Co, Cu, Ni and W really gave oxides, but it gave the metal in 7. It was off by a mean 122 K (23% of the absolute temperature; +89 K with its sign) in 11 lowest reported temperatures of growth, most of all on the nitrides, against 79 K for guessing their median. In 11 temperatures of decomposition, many only bounds and none on Cu or Ni, it was off by 264 K (51%; +264 K), or 135 K (26%; +84 K) with graphite, against 66 K. Those figures count as 650 °C the 2 that didn't grow below that, and the 7 that didn't decompose (1 with graphite)."], "members": [{"member": "CsCl-type RuSi(110)", "note": "Any metal from the precursor by itself grows at this compound face's rates, though it would soon cover the face, so such growth may be false. The precursor's carbon has no sink in the model's main runs, so any that stays shuts the face, and limits the growth by assumption. A lack of deposition by the precursor alone, or a window's upper end, is therefore no sign that it's stable. In the other limit, if its carbon can also become graphite with no barrier, which may be too easy, the precursor alone first goes on depositing at 300 °C in rev-vdW-DF2. Only bare C atoms and chains become graphite, so any other fragments can jam the face, and delay that by over 100 K. RuCl3 (which is assumed to be as volatile as RuI3) leaves as fast as its vapour pressure in the model allows at 400 to 525 °C in rev-vdW-DF2; 350 to 550 °C in r²SCAN+rVV10; 425 to 550 °C in optB88-vdW. That rate is an upper bound, and the pressure can be several powers of ten off, so any etching, onset or end of growth there is unsure.", "rev-vdW-DF2": 573.0, "r²SCAN+rVV10": 573.0, "optB88-vdW": 573.0, "RPBE": 523.0}, {"member": "Ru(0001)", "note": "The precursor's carbon has no sink in the model's main runs, so any that stays shuts the face, and limits the growth by assumption. A lack of deposition by the precursor alone, or a window's upper end, is therefore no sign that it's stable. In the other limit, if its carbon can also become graphite with no barrier, which may be too easy, the precursor alone first goes on depositing at 300 °C in rev-vdW-DF2. Only bare C atoms and chains become graphite, so any other fragments can jam the face, and delay that by over 100 K. RuCl3 (which is assumed to be as volatile as RuI3) leaves as fast as its vapour pressure in the model allows at 425 to 475 °C in rev-vdW-DF2; 375 to 550 °C in r²SCAN+rVV10; 425 to 525 °C in optB88-vdW. That rate is an upper bound, and the pressure can be several powers of ten off, so any etching, onset or end of growth there is unsure.", "rev-vdW-DF2": 573.0, "r²SCAN+rVV10": 623.0, "optB88-vdW": 598.0, "RPBE": 623.0}], "agreement": {"margin": 25.0, "all methods but RPBE": {"on_each_member's_sign": {"agree": 2, "disagree": 0}, "on_each_pair's_order": {"agree": 0, "disagree": 0, "too_close_to_tell": 1}}, "all methods": {"on_each_member's_sign": {"agree": 2, "disagree": 0}, "on_each_pair's_order": {"agree": 0, "disagree": 0, "too_close_to_tell": 1}}, "r²SCAN+rVV10 against rev-vdW-DF2": {"on_each_member's_sign": {"agree": 2, "disagree": 0}, "on_each_pair's_order": {"agree": 0, "disagree": 0, "too_close_to_tell": 1}, "mean_difference": 25.0, "mean_absolute_difference_as_percent_of_the_mean_size": 4.4, "mean_absolute_difference_in_changes_between_members_as_percent_of_their_mean_size": null}, "optB88-vdW against rev-vdW-DF2": {"on_each_member's_sign": {"agree": 2, "disagree": 0}, "on_each_pair's_order": {"agree": 0, "disagree": 0, "too_close_to_tell": 1}, "mean_difference": 12.5, "mean_absolute_difference_as_percent_of_the_mean_size": 2.2, "mean_absolute_difference_in_changes_between_members_as_percent_of_their_mean_size": null}, "RPBE against rev-vdW-DF2": {"on_each_member's_sign": {"agree": 2, "disagree": 0}, "on_each_pair's_order": {"agree": 0, "disagree": 0, "too_close_to_tell": 1}, "mean_difference": 0.0, "mean_absolute_difference_as_percent_of_the_mean_size": 8.7, "mean_absolute_difference_in_changes_between_members_as_percent_of_their_mean_size": null}}}, {"quantity": "the lowest temperature at which the precursor by itself goes on depositing if its carbon can also become graphite with no barrier, in K", "methods_and_checks": ["Our own mean-field simulations of thermal ALD on one face of the film, every 25 °C from 50 to 650 °C, with rate constants from plane-wave DFT: rev-vdW-DF2's structures and vibrations, and each functional's single points. Doses are 10 Pa of the precursor for 2 s and 100 Pa of each co-reactant for 10 s. optB88-vdW is close kin to rev-vdW-DF2, and RPBE has no dispersion, which can give a molecule a false barrier to landing. The model has only the film's own surface and buries free carbon only where a quantity says so, so it can miss the decomposition that ends a real window. It assumes that by-products never return, so that an uphill cycle can run, that a dose of Si or B limits itself, and that just one layer of a compound film can react in a cycle, and mixes freely. It also assumes that H and a co-reactant's own species don't crowd the precursor's, though in DFT's layers they do. Many windows rest on that, so a note gives rev-vdW-DF2's value with shared crowding where it differs. Each cycle has its own list of steps, whose choice can change a carbon-bearing precursor's growth hundreds of times, and decide whether there is any. A full layer can jam, since a step's products need their whole size in it, which can give a false lack of growth. Growth can be very sensitive to those sizes: making one residue 7% smaller cut one cycle's a hundredfold, and giving fragments that differ only in H their own sizes, in place of one, moved some onsets by over 200 K, in several functionals alike. Growth counts as the film's where it's near its composition, the precursor doesn't go on depositing with its residues, and no one foreign solid stays favoured, with over one atom a nm² of its foreign elements on the face, through all the doses (in unlimited growth, the precursor's) of the last cycle, or of most of the last ones where they swing. One usually is after some dose, so a real film may be impure. Growth doesn't count as self-limited where a longer dose of the precursor, or of a co-reactant with Al or Zn, was found to raise the deposit steeply, to several layers. All four functionals put every checked deposition from a halide, a carbonyl or RuO4 too far uphill, by about half of its enthalpy's mean size, so a lack of growth, or etching, may be false even where they agree. This model missed our pass mark against published processes (70% of each outcome right, and temperatures within 50 K, better than guessing their median and 75% in order). So did an earlier version, whose cases guided its changes. It ran at its own doses, on flat faces, and is fitted to no case, but wasn't built blind to any. Growth counted, self-limited or not, at any temperature that the paper tried, unless one foreign solid stayed favoured. The figures are rev-vdW-DF2's. Its new cases are too few for a pass. Of 6 processes that grew the metal, it grew it in 3, but all of those are just old cases with one more dose. In 6 that grew an oxide or a nitride, it grew no metal, but nothing else either. For 7 precursors, its temperatures of decomposition were a mean 219 K from the published ones (42% of the absolute temperature; +162 K with its sign), or 120 K (23%; +40 K) if their carbon can become graphite, against 85 K for guessing their median. Many of the published ones are only upper bounds, and one is disputed. On the old cases, which are no test of the changes, it grew the metal in 19 of the 24 that did (RPBE in 4, and rev-vdW-DF2 in 2 if every adsorbate crowds every other), and wrongly in 3 of the 11 that didn't. It was off by 78 K (16%; +58 K) in 18 lowest reported temperatures of growth, against 47 K for guessing, and by 267 K (50%; +255 K) in 8 of decomposition, or 126 K (24%; +37 K) with graphite, against 86 K. Temperatures outside 50 to 650 °C count as those ends, and without graphite 9 of the 15 precursors didn't decompose below 650 °C. Most of the processes that grew the metal burn the ligands of Ru, Rh or Ir, and none confirms the model's growth from a chloride, or of a silicide or an aluminide. The model also missed our pass mark on published processes for Co, Cu, Ni, Pt, W and four nitrides, with no silicide or aluminide among them. They were listed beforehand, but the model was then changed after runs on closely related cycles, and a few weren't calculated. In rev-vdW-DF2 it grew the metal in 13 of 15 that did (7 if every adsorbate crowds every other, and 4 in RPBE), though two of those were only a Cu precursor's own decomposition. The count stayed at 13 until more of nitrogen's steps were added, which made it 14, but that came after these results had been seen, so the gain is no test. It grew the metal in just 2 of 12 more that had been set aside as poorer tests. It grew a conducting nitride in 2 of 10 that did, and only from 450 °C. Of 28 that gave an oxide, another nitride or nothing, it wrongly grew the conductor in 11 (4 with that crowding), and nothing in 14. With O₂ or O₃ as the only co-reactant, all 12 processes of Co, Cu, Ni and W really gave oxides, but it gave the metal in 7. It was off by a mean 122 K (23% of the absolute temperature; +89 K with its sign) in 11 lowest reported temperatures of growth, most of all on the nitrides, against 79 K for guessing their median. In 11 temperatures of decomposition, many only bounds and none on Cu or Ni, it was off by 264 K (51%; +264 K), or 135 K (26%; +84 K) with graphite, against 66 K. Those figures count as 650 °C the 2 that didn't grow below that, and the 7 that didn't decompose (1 with graphite)."], "members": [{"member": "CsCl-type RuSi(110)", "note": "Any metal from the precursor by itself grows at this compound face's rates, though it would soon cover the face, so such growth may be false. The precursor's carbon has no sink in the model's main runs, so any that stays shuts the face, and limits the growth by assumption. A lack of deposition by the precursor alone, or a window's upper end, is therefore no sign that it's stable. In the other limit, if its carbon can also become graphite with no barrier, which may be too easy, the precursor alone first goes on depositing at 300 °C in rev-vdW-DF2. Only bare C atoms and chains become graphite, so any other fragments can jam the face, and delay that by over 100 K. RuCl3 (which is assumed to be as volatile as RuI3) leaves as fast as its vapour pressure in the model allows at 400 to 525 °C in rev-vdW-DF2; 350 to 550 °C in r²SCAN+rVV10; 425 to 550 °C in optB88-vdW. That rate is an upper bound, and the pressure can be several powers of ten off, so any etching, onset or end of growth there is unsure.", "rev-vdW-DF2": 573.0, "r²SCAN+rVV10": 573.0, "optB88-vdW": 573.0, "RPBE": 523.0}, {"member": "Ru(0001)", "note": "The precursor's carbon has no sink in the model's main runs, so any that stays shuts the face, and limits the growth by assumption. A lack of deposition by the precursor alone, or a window's upper end, is therefore no sign that it's stable. In the other limit, if its carbon can also become graphite with no barrier, which may be too easy, the precursor alone first goes on depositing at 300 °C in rev-vdW-DF2. Only bare C atoms and chains become graphite, so any other fragments can jam the face, and delay that by over 100 K. RuCl3 (which is assumed to be as volatile as RuI3) leaves as fast as its vapour pressure in the model allows at 425 to 475 °C in rev-vdW-DF2; 375 to 550 °C in r²SCAN+rVV10; 425 to 525 °C in optB88-vdW. That rate is an upper bound, and the pressure can be several powers of ten off, so any etching, onset or end of growth there is unsure.", "rev-vdW-DF2": 573.0, "r²SCAN+rVV10": 623.0, "optB88-vdW": 598.0, "RPBE": 623.0}], "agreement": {"margin": 25.0, "all methods but RPBE": {"on_each_member's_sign": {"agree": 2, "disagree": 0}, "on_each_pair's_order": {"agree": 0, "disagree": 0, "too_close_to_tell": 1}}, "all methods": {"on_each_member's_sign": {"agree": 2, "disagree": 0}, "on_each_pair's_order": {"agree": 0, "disagree": 0, "too_close_to_tell": 1}}, "r²SCAN+rVV10 against rev-vdW-DF2": {"on_each_member's_sign": {"agree": 2, "disagree": 0}, "on_each_pair's_order": {"agree": 0, "disagree": 0, "too_close_to_tell": 1}, "mean_difference": 25.0, "mean_absolute_difference_as_percent_of_the_mean_size": 4.4, "mean_absolute_difference_in_changes_between_members_as_percent_of_their_mean_size": null}, "optB88-vdW against rev-vdW-DF2": {"on_each_member's_sign": {"agree": 2, "disagree": 0}, "on_each_pair's_order": {"agree": 0, "disagree": 0, "too_close_to_tell": 1}, "mean_difference": 12.5, "mean_absolute_difference_as_percent_of_the_mean_size": 2.2, "mean_absolute_difference_in_changes_between_members_as_percent_of_their_mean_size": null}, "RPBE against rev-vdW-DF2": {"on_each_member's_sign": {"agree": 2, "disagree": 0}, "on_each_pair's_order": {"agree": 0, "disagree": 0, "too_close_to_tell": 1}, "mean_difference": 0.0, "mean_absolute_difference_as_percent_of_the_mean_size": 8.7, "mean_absolute_difference_in_changes_between_members_as_percent_of_their_mean_size": null}}}, {"quantity": "the width of the film's window of self-limited growth up to 400 °C, in K (25 for each temperature in it)", "methods_and_checks": ["Our own mean-field simulations of thermal ALD on one face of the film, every 25 °C from 50 to 650 °C, with rate constants from plane-wave DFT: rev-vdW-DF2's structures and vibrations, and each functional's single points. Doses are 10 Pa of the precursor for 2 s and 100 Pa of each co-reactant for 10 s. optB88-vdW is close kin to rev-vdW-DF2, and RPBE has no dispersion, which can give a molecule a false barrier to landing. The model has only the film's own surface and buries free carbon only where a quantity says so, so it can miss the decomposition that ends a real window. It assumes that by-products never return, so that an uphill cycle can run, that a dose of Si or B limits itself, and that just one layer of a compound film can react in a cycle, and mixes freely. It also assumes that H and a co-reactant's own species don't crowd the precursor's, though in DFT's layers they do. Many windows rest on that, so a note gives rev-vdW-DF2's value with shared crowding where it differs. Each cycle has its own list of steps, whose choice can change a carbon-bearing precursor's growth hundreds of times, and decide whether there is any. A full layer can jam, since a step's products need their whole size in it, which can give a false lack of growth. Growth can be very sensitive to those sizes: making one residue 7% smaller cut one cycle's a hundredfold, and giving fragments that differ only in H their own sizes, in place of one, moved some onsets by over 200 K, in several functionals alike. Growth counts as the film's where it's near its composition, the precursor doesn't go on depositing with its residues, and no one foreign solid stays favoured, with over one atom a nm² of its foreign elements on the face, through all the doses (in unlimited growth, the precursor's) of the last cycle, or of most of the last ones where they swing. One usually is after some dose, so a real film may be impure. Growth doesn't count as self-limited where a longer dose of the precursor, or of a co-reactant with Al or Zn, was found to raise the deposit steeply, to several layers. All four functionals put every checked deposition from a halide, a carbonyl or RuO4 too far uphill, by about half of its enthalpy's mean size, so a lack of growth, or etching, may be false even where they agree. This model missed our pass mark against published processes (70% of each outcome right, and temperatures within 50 K, better than guessing their median and 75% in order). So did an earlier version, whose cases guided its changes. It ran at its own doses, on flat faces, and is fitted to no case, but wasn't built blind to any. Growth counted, self-limited or not, at any temperature that the paper tried, unless one foreign solid stayed favoured. The figures are rev-vdW-DF2's. Its new cases are too few for a pass. Of 6 processes that grew the metal, it grew it in 3, but all of those are just old cases with one more dose. In 6 that grew an oxide or a nitride, it grew no metal, but nothing else either. For 7 precursors, its temperatures of decomposition were a mean 219 K from the published ones (42% of the absolute temperature; +162 K with its sign), or 120 K (23%; +40 K) if their carbon can become graphite, against 85 K for guessing their median. Many of the published ones are only upper bounds, and one is disputed. On the old cases, which are no test of the changes, it grew the metal in 19 of the 24 that did (RPBE in 4, and rev-vdW-DF2 in 2 if every adsorbate crowds every other), and wrongly in 3 of the 11 that didn't. It was off by 78 K (16%; +58 K) in 18 lowest reported temperatures of growth, against 47 K for guessing, and by 267 K (50%; +255 K) in 8 of decomposition, or 126 K (24%; +37 K) with graphite, against 86 K. Temperatures outside 50 to 650 °C count as those ends, and without graphite 9 of the 15 precursors didn't decompose below 650 °C. Most of the processes that grew the metal burn the ligands of Ru, Rh or Ir, and none confirms the model's growth from a chloride, or of a silicide or an aluminide. The model also missed our pass mark on published processes for Co, Cu, Ni, Pt, W and four nitrides, with no silicide or aluminide among them. They were listed beforehand, but the model was then changed after runs on closely related cycles, and a few weren't calculated. In rev-vdW-DF2 it grew the metal in 13 of 15 that did (7 if every adsorbate crowds every other, and 4 in RPBE), though two of those were only a Cu precursor's own decomposition. The count stayed at 13 until more of nitrogen's steps were added, which made it 14, but that came after these results had been seen, so the gain is no test. It grew the metal in just 2 of 12 more that had been set aside as poorer tests. It grew a conducting nitride in 2 of 10 that did, and only from 450 °C. Of 28 that gave an oxide, another nitride or nothing, it wrongly grew the conductor in 11 (4 with that crowding), and nothing in 14. With O₂ or O₃ as the only co-reactant, all 12 processes of Co, Cu, Ni and W really gave oxides, but it gave the metal in 7. It was off by a mean 122 K (23% of the absolute temperature; +89 K with its sign) in 11 lowest reported temperatures of growth, most of all on the nitrides, against 79 K for guessing their median. In 11 temperatures of decomposition, many only bounds and none on Cu or Ni, it was off by 264 K (51%; +264 K), or 135 K (26%; +84 K) with graphite, against 66 K. Those figures count as 650 °C the 2 that didn't grow below that, and the 7 that didn't decompose (1 with graphite)."], "members": [{"member": "CsCl-type RuSi(110)", "note": "Any metal from the precursor by itself grows at this compound face's rates, though it would soon cover the face, so such growth may be false. The precursor's carbon has no sink in the model's main runs, so any that stays shuts the face, and limits the growth by assumption. A lack of deposition by the precursor alone, or a window's upper end, is therefore no sign that it's stable. In the other limit, if its carbon can also become graphite with no barrier, which may be too easy, the precursor alone first goes on depositing at 300 °C in rev-vdW-DF2. Only bare C atoms and chains become graphite, so any other fragments can jam the face, and delay that by over 100 K. RuCl3 (which is assumed to be as volatile as RuI3) leaves as fast as its vapour pressure in the model allows at 400 to 525 °C in rev-vdW-DF2; 350 to 550 °C in r²SCAN+rVV10; 425 to 550 °C in optB88-vdW. That rate is an upper bound, and the pressure can be several powers of ten off, so any etching, onset or end of growth there is unsure. In rev-vdW-DF2 at 175 to 400 °C a dose converts or removes nearly all of the main solid in the one layer within reach, so with a deeper reach it might go on.", "rev-vdW-DF2": 0.0, "r²SCAN+rVV10": 0.0, "optB88-vdW": 0.0, "RPBE": 0.0}, {"member": "Ru(0001)", "note": "With shared crowding, 0 K. At 250 °C rev-vdW-DF2 favours solid Ru2Si3 after SiH4, by 1.06 eV an atom. The model keeps such atoms on top, for another dose to remove, so a real film may be less pure, or that solid. The precursor's carbon has no sink in the model's main runs, so any that stays shuts the face, and limits the growth by assumption. A lack of deposition by the precursor alone, or a window's upper end, is therefore no sign that it's stable. In the other limit, if its carbon can also become graphite with no barrier, which may be too easy, the precursor alone first goes on depositing at 300 °C in rev-vdW-DF2. Only bare C atoms and chains become graphite, so any other fragments can jam the face, and delay that by over 100 K. RuCl3 (which is assumed to be as volatile as RuI3) leaves as fast as its vapour pressure in the model allows at 425 to 475 °C in rev-vdW-DF2; 375 to 550 °C in r²SCAN+rVV10; 425 to 525 °C in optB88-vdW. That rate is an upper bound, and the pressure can be several powers of ten off, so any etching, onset or end of growth there is unsure."}]}]}